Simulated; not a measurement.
{"series": "Mo clusters on bare TaC(100)", "what_changes": "the number of atoms", "about": "These values are gathered from the members' own records, and the series may have further members that aren't given here. A pair of members is compared in the methods that have both. The methods disagree on it if two put it in opposite orders, each by more than any stated margin, and it's otherwise too close to tell if one is within that margin. Signs are counted likewise. A percentage is null where the mean size is within the margin. Agreement between methods doesn't show that they're right.", "quantities": [{"quantity": "binding of the last atom, against a lone adatom, in eV", "methods_and_checks": ["Slab DFT in our DFT code, on the lowest flat and heaped clusters that a search with learned potentials and DFT found. Each semilocal method relaxed those, and any hybrid's or VASP's values are single points. A positive binding is a gain. One that breaks or much stretches a bond of the slab counts as reacted, and is used only where no other was found, or where most clusters react. A cluster is heaped if an atom sits on top of others, or stands over 1.2 Å above one and clearly further from the slab, so an upright one counts. Any other is called flat, and can be tilted, puckered or even three-dimensional. Either may be a saddle. This method missed our own marks against measurements. In r²SCAN+rVV10, dimers' binding on metals had a median error of 47% (0.09 eV; always guessing the measured median gives 34%), too strong in 6 of 14, with the right sign in 10 of 11 changes over 0.1 eV. Lone atoms' binding, nearly all on metals, had a median error of 26% (0.53 eV; always guessing the measured median gives 15%), too strong in 21 of 26, with the right sign in 48 of 62 changes over 0.1 eV. Whether the flat cluster of six is the lower gave the observed wetting in 50 of 59 pairs, and wrongly said 'wets' in 9 and 'does not wet' in 0, while guessing that metals alone are wetted gets 50. No nitride, silica or passivated face was among these. The search can miss a form's lowest cluster, and the slab, its mesh or a sheet's cell can be too small. A search of twice the effort from another seed, on 25 random pairs whose surface mostly stays intact, ended over 0.1 eV lower for 8 of 129 structures and as much higher for 1 (by at most 1.2 eV, or 11% of that one's binding against free atoms). It found 6 forms that the first hadn't, and missed 3. With a denser mesh (and a metal one layer thicker) or a wider sheet, the binding per atom of 12 clusters of four against free atoms moved by at most 0.09 eV (2%). Heaped less flat moved by at most 0.11 eV (10% of its mean size), but for one case whose new search missed the lowest heap, by 2.0 eV."], "members": [{"member": "2 atoms", "r²SCAN+rVV10": 1.79, "RPBE": 1.96, "PBEsol": 2.27}, {"member": "3 atoms", "r²SCAN+rVV10": 1.68, "RPBE": 1.61, "PBEsol": 1.85}, {"member": "4 atoms", "r²SCAN+rVV10": 2.97, "RPBE": 2.87, "PBEsol": 3.21}, {"member": "5 atoms", "r²SCAN+rVV10": 1.29, "RPBE": 1.44, "PBEsol": 1.47}, {"member": "6 atoms", "note": "Its own record lists doubts.", "r²SCAN+rVV10": 2.23, "RPBE": 1.92, "PBEsol": 2.36}], "agreement": {"margin": 0.05, "all methods": {"on_each_member's_sign": {"agree": 5, "disagree": 0}, "on_each_pair's_order": {"agree": 9, "disagree": 0, "too_close_to_tell": 1}}, "RPBE against r²SCAN+rVV10": {"on_each_member's_sign": {"agree": 5, "disagree": 0}, "on_each_pair's_order": {"agree": 9, "disagree": 0, "too_close_to_tell": 1}, "mean_difference": -0.032, "mean_absolute_difference_as_percent_of_the_mean_size": 8.0, "mean_absolute_difference_in_changes_between_members_as_percent_of_their_mean_size": 30.9}, "PBEsol against r²SCAN+rVV10": {"on_each_member's_sign": {"agree": 5, "disagree": 0}, "on_each_pair's_order": {"agree": 10, "disagree": 0}, "mean_difference": 0.24, "mean_absolute_difference_as_percent_of_the_mean_size": 12.0, "mean_absolute_difference_in_changes_between_members_as_percent_of_their_mean_size": 19.7}}}, {"quantity": "energy per atom over the bulk metal, in eV", "methods_and_checks": ["Slab DFT in our DFT code, on the lowest flat and heaped clusters that a search with learned potentials and DFT found. Each semilocal method relaxed those, and any hybrid's or VASP's values are single points. A positive binding is a gain. One that breaks or much stretches a bond of the slab counts as reacted, and is used only where no other was found, or where most clusters react. A cluster is heaped if an atom sits on top of others, or stands over 1.2 Å above one and clearly further from the slab, so an upright one counts. Any other is called flat, and can be tilted, puckered or even three-dimensional. Either may be a saddle. This method missed our own marks against measurements. In r²SCAN+rVV10, dimers' binding on metals had a median error of 47% (0.09 eV; always guessing the measured median gives 34%), too strong in 6 of 14, with the right sign in 10 of 11 changes over 0.1 eV. Lone atoms' binding, nearly all on metals, had a median error of 26% (0.53 eV; always guessing the measured median gives 15%), too strong in 21 of 26, with the right sign in 48 of 62 changes over 0.1 eV. Whether the flat cluster of six is the lower gave the observed wetting in 50 of 59 pairs, and wrongly said 'wets' in 9 and 'does not wet' in 0, while guessing that metals alone are wetted gets 50. No nitride, silica or passivated face was among these. The search can miss a form's lowest cluster, and the slab, its mesh or a sheet's cell can be too small. A search of twice the effort from another seed, on 25 random pairs whose surface mostly stays intact, ended over 0.1 eV lower for 8 of 129 structures and as much higher for 1 (by at most 1.2 eV, or 11% of that one's binding against free atoms). It found 6 forms that the first hadn't, and missed 3. With a denser mesh (and a metal one layer thicker) or a wider sheet, the binding per atom of 12 clusters of four against free atoms moved by at most 0.09 eV (2%). Heaped less flat moved by at most 0.11 eV (10% of its mean size), but for one case whose new search missed the lowest heap, by 2.0 eV."], "members": [{"member": "2 atoms", "r²SCAN+rVV10": 2.09, "RPBE": 1.87, "PBEsol": 1.99}, {"member": "3 atoms", "r²SCAN+rVV10": 1.83, "RPBE": 1.66, "PBEsol": 1.75}, {"member": "4 atoms", "r²SCAN+rVV10": 1.37, "RPBE": 1.24, "PBEsol": 1.3}, {"member": "5 atoms", "r²SCAN+rVV10": 1.44, "RPBE": 1.27, "PBEsol": 1.37}, {"member": "6 atoms", "note": "Its own record lists doubts.", "r²SCAN+rVV10": 1.32, "RPBE": 1.22, "PBEsol": 1.27}], "agreement": {"margin": 0.04, "all methods": {"on_each_member's_sign": {"agree": 5, "disagree": 0}, "on_each_pair's_order": {"agree": 8, "disagree": 0, "too_close_to_tell": 2}}, "RPBE against r²SCAN+rVV10": {"on_each_member's_sign": {"agree": 5, "disagree": 0}, "on_each_pair's_order": {"agree": 8, "disagree": 0, "too_close_to_tell": 2}, "mean_difference": -0.158, "mean_absolute_difference_as_percent_of_the_mean_size": 9.8, "mean_absolute_difference_in_changes_between_members_as_percent_of_their_mean_size": 14.0}, "PBEsol against r²SCAN+rVV10": {"on_each_member's_sign": {"agree": 5, "disagree": 0}, "on_each_pair's_order": {"agree": 9, "disagree": 0, "too_close_to_tell": 1}, "mean_difference": -0.074, "mean_absolute_difference_as_percent_of_the_mean_size": 4.6, "mean_absolute_difference_in_changes_between_members_as_percent_of_their_mean_size": 5.5}}}, {"quantity": "heaped less flat, for the whole cluster (positive if flat is lower), in eV", "methods_and_checks": ["Slab DFT in our DFT code, on the lowest flat and heaped clusters that a search with learned potentials and DFT found. Each semilocal method relaxed those, and any hybrid's or VASP's values are single points. A positive binding is a gain. One that breaks or much stretches a bond of the slab counts as reacted, and is used only where no other was found, or where most clusters react. A cluster is heaped if an atom sits on top of others, or stands over 1.2 Å above one and clearly further from the slab, so an upright one counts. Any other is called flat, and can be tilted, puckered or even three-dimensional. Either may be a saddle. This method missed our own marks against measurements. In r²SCAN+rVV10, dimers' binding on metals had a median error of 47% (0.09 eV; always guessing the measured median gives 34%), too strong in 6 of 14, with the right sign in 10 of 11 changes over 0.1 eV. Lone atoms' binding, nearly all on metals, had a median error of 26% (0.53 eV; always guessing the measured median gives 15%), too strong in 21 of 26, with the right sign in 48 of 62 changes over 0.1 eV. Whether the flat cluster of six is the lower gave the observed wetting in 50 of 59 pairs, and wrongly said 'wets' in 9 and 'does not wet' in 0, while guessing that metals alone are wetted gets 50. No nitride, silica or passivated face was among these. The search can miss a form's lowest cluster, and the slab, its mesh or a sheet's cell can be too small. A search of twice the effort from another seed, on 25 random pairs whose surface mostly stays intact, ended over 0.1 eV lower for 8 of 129 structures and as much higher for 1 (by at most 1.2 eV, or 11% of that one's binding against free atoms). It found 6 forms that the first hadn't, and missed 3. With a denser mesh (and a metal one layer thicker) or a wider sheet, the binding per atom of 12 clusters of four against free atoms moved by at most 0.09 eV (2%). Heaped less flat moved by at most 0.11 eV (10% of its mean size), but for one case whose new search missed the lowest heap, by 2.0 eV."], "members": [{"member": "4 atoms", "r²SCAN+rVV10": 2.97, "RPBE": 2.56, "PBEsol": 3.12}, {"member": "5 atoms", "r²SCAN+rVV10": -0.16, "RPBE": -0.34, "PBEsol": -0.16}, {"member": "6 atoms", "note": "Its own record lists doubts.", "r²SCAN+rVV10": 1.01, "RPBE": 0.74, "PBEsol": 1.01}], "agreement": {"margin": 0.05, "all methods": {"on_each_member's_sign": {"agree": 3, "disagree": 0}, "on_each_pair's_order": {"agree": 3, "disagree": 0}}, "RPBE against r²SCAN+rVV10": {"on_each_member's_sign": {"agree": 3, "disagree": 0}, "on_each_pair's_order": {"agree": 3, "disagree": 0}, "mean_difference": -0.287, "mean_absolute_difference_as_percent_of_the_mean_size": 20.8, "mean_absolute_difference_in_changes_between_members_as_percent_of_their_mean_size": 7.3}, "PBEsol against r²SCAN+rVV10": {"on_each_member's_sign": {"agree": 3, "disagree": 0}, "on_each_pair's_order": {"agree": 3, "disagree": 0}, "mean_difference": 0.05, "mean_absolute_difference_as_percent_of_the_mean_size": 3.6, "mean_absolute_difference_in_changes_between_members_as_percent_of_their_mean_size": 4.8}}}]}